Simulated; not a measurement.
{"series": "Grain boundaries in TaC (rock salt): symmetric tilt about [-111]", "what_changes": "the tilt angle, which is 0° on (110)", "about": "These values are gathered from the members' own records, and the series may have further members that aren't given here. A pair of members is compared in the methods that have both. The methods disagree on it if two put it in opposite orders, each by more than any stated margin, and it's otherwise too close to tell if one is within that margin. Signs are counted likewise. A percentage is null where the mean size is within the margin. Agreement between methods doesn't show that they're right.", "quantities": [{"quantity": "the boundary's energy, in J/m²", "methods_and_checks": ["DFT at 0 K in the DFT code, on the lowest form that a search with potentials found, but for any that was set aside. r²SCAN relaxed it, and PBEsol and RPBE are single points, scaled to their own bulk volumes. The boundary has the crystal's own composition. The parted faces keep the boundary's repeat, or a small multiple of it, with no larger reconstruction, and may keep part of the boundary. A larger repeat or a further search may find a weaker cut. Our energies of conducting compounds' boundaries have no lab check, as we found no usable measurement."], "members": [{"member": "38.2°, Σ7 (321)[-111] symmetric tilt boundary", "r²SCAN": 2.461, "PBEsol": 2.64, "RPBE": 2.223}, {"member": "60°, Σ3 (112)[1-10] symmetric tilt boundary", "r²SCAN": 2.143, "PBEsol": 2.278, "RPBE": 2.005}], "agreement": {"margin": 0.02, "all methods": {"on_each_member's_sign": {"agree": 2, "disagree": 0}, "on_each_pair's_order": {"agree": 1, "disagree": 0}}, "PBEsol against r²SCAN": {"on_each_member's_sign": {"agree": 2, "disagree": 0}, "on_each_pair's_order": {"agree": 1, "disagree": 0}, "mean_difference": 0.157, "mean_absolute_difference_as_percent_of_the_mean_size": 6.8, "mean_absolute_difference_in_changes_between_members_as_percent_of_their_mean_size": 13.8}, "RPBE against r²SCAN": {"on_each_member's_sign": {"agree": 2, "disagree": 0}, "on_each_pair's_order": {"agree": 1, "disagree": 0}, "mean_difference": -0.188, "mean_absolute_difference_as_percent_of_the_mean_size": 8.2, "mean_absolute_difference_in_changes_between_members_as_percent_of_their_mean_size": 31.4}}}, {"quantity": "the work of separation, in J/m²", "methods_and_checks": ["DFT at 0 K in the DFT code, on the lowest form that a search with potentials found, but for any that was set aside. r²SCAN relaxed it, and PBEsol and RPBE are single points, scaled to their own bulk volumes. The boundary has the crystal's own composition. The parted faces keep the boundary's repeat, or a small multiple of it, with no larger reconstruction, and may keep part of the boundary. A larger repeat or a further search may find a weaker cut. Our energies of conducting compounds' boundaries have no lab check, as we found no usable measurement."], "members": [{"member": "38.2°, Σ7 (321)[-111] symmetric tilt boundary", "r²SCAN": 3.7, "PBEsol": 3.96, "RPBE": 3.08}, {"member": "60°, Σ3 (112)[1-10] symmetric tilt boundary", "r²SCAN": 4.24, "PBEsol": 4.62, "RPBE": 3.53}], "agreement": {"margin": 0.04, "all methods": {"on_each_member's_sign": {"agree": 2, "disagree": 0}, "on_each_pair's_order": {"agree": 1, "disagree": 0}}, "PBEsol against r²SCAN": {"on_each_member's_sign": {"agree": 2, "disagree": 0}, "on_each_pair's_order": {"agree": 1, "disagree": 0}, "mean_difference": 0.32, "mean_absolute_difference_as_percent_of_the_mean_size": 8.1, "mean_absolute_difference_in_changes_between_members_as_percent_of_their_mean_size": 22.2}, "RPBE against r²SCAN": {"on_each_member's_sign": {"agree": 2, "disagree": 0}, "on_each_pair's_order": {"agree": 1, "disagree": 0}, "mean_difference": -0.665, "mean_absolute_difference_as_percent_of_the_mean_size": 16.8, "mean_absolute_difference_in_changes_between_members_as_percent_of_their_mean_size": 16.7}}}, {"quantity": "the excess volume, in Å³/Å²", "methods_and_checks": ["DFT at 0 K in the DFT code, on the lowest form that a search with potentials found, but for any that was set aside. r²SCAN relaxed it, and PBEsol and RPBE are single points, scaled to their own bulk volumes. The boundary has the crystal's own composition. The parted faces keep the boundary's repeat, or a small multiple of it, with no larger reconstruction, and may keep part of the boundary. A larger repeat or a further search may find a weaker cut. Our energies of conducting compounds' boundaries have no lab check, as we found no usable measurement."], "members": [{"member": "38.2°, Σ7 (321)[-111] symmetric tilt boundary", "r²SCAN": 0.64}, {"member": "60°, Σ3 (112)[1-10] symmetric tilt boundary", "r²SCAN": 0.4}]}]}